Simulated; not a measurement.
{"property": "local vibrational modes of a defect", "host": "wurtzite ZnO", "formula": "ZnO", "defect": "Li on a site of Zn paired with Si on a site of Zn", "symbol": "Li_Zn–Si_Zn", "charge": "+1", "space_group_of_the_host": "P6_3mc", "series": ["Local modes of Si on a site of Zn paired with another defect, in wurtzite ZnO", "Local modes of Li_Zn–Si_Zn in wurtzite ZnO, by charge", "Local modes of Li_Zn–Si_Zn(+1) across hosts"], "method": "Every value is calculated by DFT, and not measured, in the plane-wave PAW program VASP 6.6.1, and is in the meta-GGA r²SCAN unless it's under another method's name. The cell has 72 sites, on the lattice of r²SCAN in our DFT code, with one mean-value k-point, a cutoff of 500 eV and the PAW files Li_sv_GW, O_GW_new, Si and Zn_GW. Its charge has a uniform background, and its forces no correction for that. Each run began with a rough one in PBEsol, from neutral atoms, whose mismatch in charge can set off a BRMIX warning there. The form and spin that it starts from were the lowest at this charge in HSE06, in a search of many sites, shapes and spins in our DFT code, on an earlier build, in which this charge is stable for some Fermi levels. That leaves out states whose carrier spreads into the host's bands. Such a search misses a lower form in about 4% of cases. r²SCAN relaxed that start, and moved each light atom (Si#1 and Li#2) by ±0.02 Å along three axes. The other force constants began as the perfect supercell's in r²SCAN, with guessed springs for new bonds. Those that a local mode needs were then calculated, by further moves along it, until at least 95% of it lay along calculated moves. That analysis is by our own code. To compare methods, the screened hybrid HSE06 and the GGAs PBEsol and RPBE were each set to relax the defect in that cell, and to move it there along the highest of those modes, up to three (only the highest of a degenerate set), allowing for a small change in their shape. All keep that one lattice. Each method's own would change its values. There is no dispersion term, spin–orbit coupling, temperature or zero-point expansion of the lattice.", "lab_check": "For modes of heavier atoms, r²SCAN passed a check against 45 measured lines in semiconductors, with none in an oxide. It found no mode for one. Its harmonic values of the rest were 2.0% off on average and 9% at worst, and its changes between defects in one host were 8% off, with the right sign in 269 of the 270 that were over 3%. HSE06 was about 2% off, and PBEsol and RPBE 3 to 4% too low. Over both H and heavier atoms, 45 isotope shifts were 4.6% off. Most of the measured lines were read in abstracts, reviews and tables, and no mode in a gap of the host's bands was among them.", "known_error": "In 95 defects in oxides, nitrides and other crystals with wide gaps, a cell of about twice this size changed local modes by 0.5% on average and 2.6% at most, but for one that relaxed otherwise. A 2×2×2 k-mesh changed those of about 120 defects by 0.2% on average and 3% at most. Harder PAW files at 950 eV changed 115 defects' modes by 0.5% on average and 7% at most. Moving every atom changed three defects' by at most 0.2%. A mode near a band's edge can count as local in one cell and not in another, and one can be missed if it's weakly localised, above all in a gap, or if it lies mostly on a displaced neighbour. Under 1,000 cm⁻¹ HSE06's values, which come from its forces, are now and then rough. ", "definitions": "A local mode here lies outside the perfect crystal's phonon bands (over 1% above their top, or in a gap and 2.5% clear of them), and has at least 30% of its kinetic energy on the light atoms and their neighbours. The defect's other atoms may have modes of their own, which are given apart, and only where they were calculated and lie over 2% above the bands. The point group is that of the atoms within about 3 Å of the defect, to 0.05 Å. Modes that it makes degenerate are given as one, at their mean, since the cell's shape and its k-points can split them, and can lower the point group too. Wavenumbers are harmonic unless they're called anharmonic, and are for each element's commonest isotope. Whether a mode shows in infrared absorption or Raman scattering isn't calculated. A light atom's force constants and own wavenumbers are with every other atom held, along its three principal axes, and aren't lines of a spectrum. Its quartiles are those of the wavenumbers among which its kinetic energy along that axis is shared once all atoms move. Inside the host's bands these are rough, since they rest mostly on the perfect crystal's force constants, and are no sharp lines. A small v is a vacancy.", "notes": ["It may have further local modes, whose calculation didn't settle."], "structure_in_r²SCAN": {"shape": "One Si lies on a 4-fold site of Zn, with 4 O at 1.64 to 1.67 Å. One Li lies on a 4-fold site of Zn, with 4 O at 1.92 to 2.21 Å. Those two atoms are 3.25 Å apart.", "point_group": "Cs", "atoms_Å": {"Si#1": "0.000 0.000 0.000", "Li#2": "-1.689 0.966 2.599", "O#3": "0.042 -0.025 1.643", "O#4": "-1.359 0.780 -0.555", "O#5": "-0.008 -1.572 -0.562", "O#6": "1.357 0.795 -0.560", "O#7": "-1.621 2.782 1.972", "O#8": "-3.232 0.001 1.972", "O#9": "-1.634 0.939 4.551", "Zn#10": "-0.054 0.024 5.170"}, "largest_force_left_eV/Å": 0.007}, "electrons_in_r²SCAN": {"net_spin_μB": 0, "least_gap_within_one_spin_at_the_k_point_eV": 2.33, "energies_of_other_net_spins_above_it_unrelaxed_eV": {"2 μB": 2.31}}, "top_of_the_host's_phonon_bands_in_r²SCAN": "584 cm⁻¹, from the force constants of a perfect cell of 140 sites. Those lack the long-range field of the longest longitudinal optical waves, which may lie higher, or in a gap. Without that field a gap among the optical bands can also close, and a mode in it then isn't listed.", "local_modes": [{"r²SCAN_wavenumber_cm⁻¹": 872, "degeneracy": 1, "lies": "49% above the host's phonon bands", "motion": "It mainly stretches O#3–Si#1.", "shares_of_its_kinetic_energy": {"O#3": 0.5, "Si#1": 0.43, "O#4": 0.04}, "moves_for_a_longest_of_1": {"Si#1": "-0.11 0.06 -0.69", "Li#2": "-0.08 0.05 0.00", "O#3": "0.05 -0.03 1.00", "O#4": "0.22 -0.13 0.12", "O#5": "0.01 0.08 0.07", "O#6": "-0.06 -0.04 0.06"}, "changes_of_bonds_with_those_moves": {"Si#1–O#3": 1.7, "Si#1–O#4": -0.63, "Si#1–O#5": -0.27, "Si#1–O#6": -0.26, "Li#2–O#3": -0.29}, "direction_of_Si#1's_move": "11° from the c axis", "isotopes_in_r²SCAN": [{"change": "³⁰Si in place of ²⁸Si at Si#1", "wavenumber_cm⁻¹": 859, "shift_cm⁻¹": -12.5}, {"change": "¹⁸O in place of ¹⁶O at O#3", "wavenumber_cm⁻¹": 850, "shift_cm⁻¹": -22.0}], "by_method_cm⁻¹": {"r²SCAN": 872, "HSE06": 886, "PBEsol": 845, "RPBE": 860}, "methods'_range_as_%_of_their_mean": 4.7}, {"r²SCAN_wavenumber_cm⁻¹": 822, "degeneracy": 1, "lies": "41% above the host's phonon bands", "motion": "It mainly stretches O#4–Si#1.", "shares_of_its_kinetic_energy": {"Si#1": 0.44, "O#4": 0.36, "O#6": 0.09, "O#5": 0.05, "O#3": 0.02}, "moves_for_a_longest_of_1": {"Si#1": "0.75 -0.35 -0.12", "Li#2": "0.00 0.01 0.05", "O#3": "-0.03 0.01 0.24", "O#4": "-0.82 0.47 -0.31", "O#5": "-0.04 0.35 0.13", "O#6": "-0.43 -0.21 0.18", "O#7": "-0.01 -0.04 -0.06", "O#8": "0.03 0.02 -0.06"}, "changes_of_bonds_with_those_moves": {"Si#1–O#3": 0.34, "Si#1–O#4": 1.74, "Si#1–O#5": -0.74, "Si#1–O#6": -0.99, "Li#2–O#3": -0.1}, "direction_of_Si#1's_move": "82° from the c axis", "isotopes_in_r²SCAN": [{"change": "³⁰Si in place of ²⁸Si at Si#1", "wavenumber_cm⁻¹": 810, "shift_cm⁻¹": -12.1}, {"change": "¹⁸O in place of ¹⁶O at O#4", "wavenumber_cm⁻¹": 808, "shift_cm⁻¹": -13.6}], "by_method_cm⁻¹": {"r²SCAN": 822, "HSE06": 837, "PBEsol": 793, "RPBE": 818}, "methods'_range_as_%_of_their_mean": 5.3}, {"r²SCAN_wavenumber_cm⁻¹": 816, "degeneracy": 1, "lies": "40% above the host's phonon bands", "shares_of_its_kinetic_energy": {"Si#1": 0.45, "O#5": 0.29, "O#6": 0.23}, "moves_for_a_longest_of_1": {"Si#1": "0.40 0.86 0.01", "O#3": "-0.03 -0.05 -0.01", "O#4": "0.05 -0.08 0.03", "O#5": "-0.02 -0.94 -0.33", "O#6": "-0.72 -0.45 0.30"}, "changes_of_bonds_with_those_moves": {"Si#1–O#4": -0.15, "Si#1–O#5": 1.81, "Si#1–O#6": -1.64}, "direction_of_Si#1's_move": "89° from the c axis", "isotopes_in_r²SCAN": [{"change": "³⁰Si in place of ²⁸Si at Si#1", "wavenumber_cm⁻¹": 804, "shift_cm⁻¹": -12.2}], "by_method_cm⁻¹": {"r²SCAN": 816, "HSE06": 832, "PBEsol": 790, "RPBE": 810}, "methods'_range_as_%_of_their_mean": 5.1}, {"r²SCAN_wavenumber_cm⁻¹": 771, "degeneracy": 1, "lies": "32% above the host's phonon bands", "motion": "It's mostly a motion of other atoms, with under a tenth of its kinetic energy on Si#1 and Li#2.", "shares_of_its_kinetic_energy": {"O#6": 0.3, "O#5": 0.29, "O#4": 0.23, "O#3": 0.14, "Si#1": 0.02}, "moves_for_a_longest_of_1": {"Si#1": "-0.06 0.03 0.20", "Li#2": "0.06 -0.03 -0.09", "O#3": "0.07 -0.04 0.67", "O#4": "-0.71 0.41 -0.31", "O#5": "0.01 -0.92 -0.36", "O#6": "0.81 0.46 -0.36"}, "changes_of_bonds_with_those_moves": {"Si#1–O#3": 0.47, "Si#1–O#4": 0.88, "Si#1–O#5": 1.08, "Si#1–O#6": 1.11, "Li#2–O#3": -0.31}, "isotopes_in_r²SCAN": [{"change": "³⁰Si in place of ²⁸Si at Si#1", "wavenumber_cm⁻¹": 770, "shift_cm⁻¹": -0.7}]}, {"r²SCAN_wavenumber_cm⁻¹": 364, "degeneracy": 1, "lies": "in the gap between the host's phonon bands, from 269 to 379 cm⁻¹", "shares_of_its_kinetic_energy": {"O#7": 0.21, "O#8": 0.2, "Li#2": 0.13, "O#6": 0.04, "O#5": 0.04, "O#3": 0.03}, "moves_for_a_longest_of_1": {"Si#1": "0.07 0.13 0.00", "Li#2": "-0.45 -0.89 0.06", "O#3": "0.13 0.31 0.00", "O#4": "-0.05 -0.07 0.01", "O#5": "0.02 0.00 0.35", "O#6": "0.01 -0.05 -0.39", "O#7": "-0.03 -0.83 0.18", "O#8": "-0.68 -0.46 -0.16", "O#9": "-0.06 -0.08 0.13"}, "isotopes_in_r²SCAN": [{"change": "⁶Li in place of ⁷Li at Li#2", "wavenumber_cm⁻¹": 367, "shift_cm⁻¹": 3.1}]}, {"r²SCAN_wavenumber_cm⁻¹": 351, "degeneracy": 1, "lies": "in the gap between the host's phonon bands, from 269 to 379 cm⁻¹", "shares_of_its_kinetic_energy": {"O#9": 0.3, "Li#2": 0.14, "O#8": 0.11, "Zn#10": 0.06, "O#7": 0.04}, "moves_for_a_longest_of_1": {"Si#1": "0.03 -0.03 0.05", "Li#2": "-0.69 0.24 -0.68", "O#3": "-0.14 -0.07 0.03", "O#4": "0.04 0.11 0.15", "O#5": "-0.02 0.04 -0.14", "O#6": "0.05 -0.06 0.08", "O#7": "-0.06 0.34 -0.13", "O#8": "-0.50 -0.24 -0.19", "O#9": "0.03 0.01 -0.96", "Zn#10": "0.16 -0.09 0.12"}, "changes_of_bonds_with_those_moves": {"Li#2–O#9": -0.26, "Li#2–O#3": 0.27}, "isotopes_in_r²SCAN": [{"change": "⁶Li in place of ⁷Li at Li#2", "no_value": "It then mixes with other modes, or no longer counts as local."}, {"change": "¹⁸O in place of ¹⁶O at O#9", "wavenumber_cm⁻¹": 344, "shift_cm⁻¹": -6.6}]}, {"r²SCAN_wavenumber_cm⁻¹": 334, "degeneracy": 1, "lies": "in the gap between the host's phonon bands, from 269 to 379 cm⁻¹", "shares_of_its_kinetic_energy": {"Li#2": 0.67, "O#4": 0.08, "O#9": 0.03, "O#3": 0.02}, "moves_for_a_longest_of_1": {"Li#2": "-0.76 0.45 0.47", "O#3": "-0.12 0.03 -0.02", "O#4": "0.03 -0.02 -0.22", "O#5": "0.04 -0.01 -0.03", "O#8": "-0.05 0.00 -0.01", "O#9": "-0.03 0.02 0.12"}, "changes_of_bonds_with_those_moves": {"Li#2–O#7": -0.21, "Li#2–O#8": -0.18, "Li#2–O#9": -0.32, "Li#2–O#3": 0.9}, "direction_of_Li#2's_move": "62° from the c axis", "isotopes_in_r²SCAN": [{"change": "⁶Li in place of ⁷Li at Li#2", "no_value": "It then mixes with other modes, or no longer counts as local."}, {"change": "¹⁸O in place of ¹⁶O at O#4", "wavenumber_cm⁻¹": 333, "shift_cm⁻¹": -1.6}]}, {"r²SCAN_wavenumber_cm⁻¹": 289, "degeneracy": 1, "lies": "in the gap between the host's phonon bands, from 269 to 379 cm⁻¹", "shares_of_its_kinetic_energy": {"O#3": 0.32, "O#4": 0.31, "O#6": 0.09, "Li#2": 0.09, "O#5": 0.03, "Si#1": 0.02}, "moves_for_a_longest_of_1": {"Si#1": "-0.07 0.06 0.19", "Li#2": "-0.61 0.36 0.34", "O#3": "0.86 -0.50 0.12", "O#4": "-0.37 0.04 0.92", "O#5": "-0.20 0.19 -0.13", "O#6": "-0.38 0.36 -0.10", "O#8": "-0.01 0.00 0.05", "Zn#10": "-0.05 0.02 0.00"}, "changes_of_bonds_with_those_moves": {"Li#2–O#7": -0.23, "Li#2–O#8": -0.2, "Li#2–O#9": -0.32, "Li#2–O#3": 1.63}, "isotopes_in_r²SCAN": [{"change": "³⁰Si in place of ²⁸Si at Si#1", "wavenumber_cm⁻¹": 289, "shift_cm⁻¹": -0.2}, {"change": "⁶Li in place of ⁷Li at Li#2", "wavenumber_cm⁻¹": 291, "shift_cm⁻¹": 1.4}]}], "light_atoms_in_r²SCAN": [{"atom": "Si#1", "neighbours_Å": {"O#3": 1.643, "O#4": 1.663, "O#5": 1.669, "O#6": 1.669}, "principal_axes": [{"axis": "-0.30 0.16 -0.94", "force_constant_eV/Å²": 41.9, "own_wavenumber_cm⁻¹": 638, "quartiles_cm⁻¹": [260, 520, 870]}, {"axis": "0.59 0.80 -0.05", "force_constant_eV/Å²": 38.0, "own_wavenumber_cm⁻¹": 608, "quartiles_cm⁻¹": [260, 510, 820]}, {"axis": "0.75 -0.57 -0.34", "force_constant_eV/Å²": 37.9, "own_wavenumber_cm⁻¹": 607, "quartiles_cm⁻¹": [230, 510, 820]}]}, {"atom": "Li#2", "neighbours_Å": {"O#7": 1.922, "O#8": 1.925, "O#9": 1.953, "O#3": 2.212}, "principal_axes": [{"axis": "-0.51 -0.86 0.03", "force_constant_eV/Å²": 5.97, "own_wavenumber_cm⁻¹": 481, "quartiles_cm⁻¹": [450, 500, 520]}, {"axis": "0.38 -0.19 0.90", "force_constant_eV/Å²": 5.38, "own_wavenumber_cm⁻¹": 457, "quartiles_cm⁻¹": [430, 470, 490]}, {"axis": "0.77 -0.47 -0.43", "force_constant_eV/Å²": 2.95, "own_wavenumber_cm⁻¹": 338, "quartiles_cm⁻¹": [330, 330, 330]}]}], "bonds_by_method_Å": {"mean from Si#1 to O#3, O#4, O#5 and O#6": {"r²SCAN": 1.661, "HSE06": 1.657, "PBEsol": 1.673, "RPBE": 1.667}, "mean from Li#2 to O#7, O#8 and O#9": {"r²SCAN": 1.933, "HSE06": 1.926, "PBEsol": 1.936, "RPBE": 1.903}}, "host_crystal": {"primitive_cell_Å": ["3.2354 0.0000 0.0000", "-1.6177 2.8020 0.0000", "0.0000 0.0000 5.2115"], "supercell_matrices": {"72 sites": [[-1, -3, -1], [1, 3, -1], [3, 0, -1]]}}, "run_times": ["r²SCAN relaxation, force constants and local modes, in VASP, in the small cell (72 atoms): 15,693 s on 16 vCPUs (Intel Xeon).", "HSE06 relaxation and displacements, in VASP, in the small cell (72 atoms): 3,326 s on 32 vCPUs (AMD EPYC).", "PBEsol relaxation and displacements, in VASP, in the small cell (72 atoms): 757 s on 16 vCPUs (AMD EPYC).", "RPBE relaxation and displacements, in VASP, in the small cell (72 atoms): 944 s on 16 vCPUs (AMD EPYC).", "r²SCAN single point at another spin, in VASP, in the small cell (72 atoms): 227 s on 16 vCPUs (Intel Xeon)."]}